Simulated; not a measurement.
{"reaction": "CrO2Cl2 + CH3CH(CH3)OH → CrO2(CH3CH(CH3)O)Cl + HCl", "what": "Protolysis in the gas: the CH3CH(CH3)O of CH3CH(CH3)OH takes the place of Cl on Cr, and that leaves with its H.", "abbreviations": {"CH3CH(CH3)O": "isopropoxide"}, "about": "One reaction of two uncharged molecules in the gas. The first is a precursor for atomic layer or chemical vapour deposition, a fragment of one or the product of its earlier exchanges, and the other a co-reactant, etchant, by-product or radical that it may meet. Such reactions run where doses overlap, and are only analogues of those on a surface. The reaction was listed by rule, so the same pair may react faster in another way, and its molecules may never have been made. Each is taken as a monomer, though some, such as BH3 and many of Al's, dimerise. Formulas show which atoms are joined, and no multiple bonds.", "method": {"program": "PySCF 2.15.1, in Gaussian basis sets with density fitting. Elements beyond Kr have scalar-relativistic core potentials, and lighter ones no relativity.", "search": "The learned potential OrbMol-v2 searched each molecule's shapes, conformers and spins. It sought the path from random guesses with the bonds half made, and by drawing the free molecules together, and followed each saddle down on both sides. Isomers of one complex are taken to interconvert freely.", "structures": "The lowest few forms of each molecule and the lowest path's saddles were relaxed in ωB97X-D3(BJ), in def2-TZVP with def2-SVP on C and H. So were that path's intermediates, and the reactants' complex and the deepest one where the potential binds them by over 34 kJ/mol, in one whole spin. That functional also gave the harmonic vibrations (by finite differences), the dipoles, the Mayer bond orders and the Hirshfeld charges, whose free atoms are spherical, spin-restricted Hartree–Fock ones.", "energies": "Single points on those structures in def2-TZVPD, with no counterpoise correction. ωB97M-V is the main method, and each molecule has the spin that is lowest in it. Open shells are unrestricted, and so is a singlet saddle, pair's complex or molecule with a partly filled d shell, where ωB97X-D3(BJ) finds that lower. Those states were tested for stability only in that functional, from which the others start. The d⁰ molecules of Cr, Ru and Os were tested too, unless a doubt says otherwise, but are taken as open shells only where all four functionals prefer that by 8 kJ/mol or more, since exact exchange favours it. Other singlet molecules are restricted and untested. r²SCAN has no exact exchange, and usually puts barriers too low. Spin–orbit coupling is left out, but for the levels of free O, OH and halogen atoms, which are from separate first-order PBE0 runs in our DFT code.", "CCSD(T)": "On restricted Hartree–Fock orbitals with a frozen core, in def2-TZVPP, plus MP2's change on going to def2-QZVPP. It isn't extrapolated to a complete basis. Transition metals' outer s and p shells, and the d shells of Ga to Br and In to I, are correlated in these valence bases with no counterpoise correction, which overbinds their saddles and complexes (by up to 26 kJ/mol, or 39%, in a few tests in MP2).", "thermal_terms": "Ideal gases at 1 bar, of rigid rotors with unscaled harmonic vibrations, each in one conformer. The entropy of modes under about 100 cm⁻¹ is damped by Grimme's formula. All the methods share these terms.", "rates": "Transition-state theory from the free reactants over each saddle, with Eckart's tunnelling. That is in series with their meeting, as hard spheres 5 Å across, and with the products' parting, by detailed balance with such a meeting (or for a single product, with its falling apart at kT/h). They're forward rates, in the limit of high pressure, with any complex in a steady state. An error of 10 kJ/mol changes one eightfold at 300 °C. The shared entropies' error can be tenfold too, and isn't in the spread."}, "known_errors": ["Against measurements on small molecules, ωB97M-V missed three of our five marks. Its reaction enthalpies are off by 7 kJ/mol on average (8%) in 27 cases with no transition metal, which passed, and by 20 (24%) in 14 with one, which missed. Its 16 rates of abstraction are off threefold on average, which passed. Its 12 other rates are off twentyfold, and their changes between like cases by 106%, which missed. The worst are its only two of transition metals: Ti(NMe2)4 with NH3 is ten million times too slow, for no known reason, and Fe(CO)4 with H2, which changes spin, 20,000 times too fast. Its 20 activation energies are off by 7 kJ/mol (42%), which missed. In that order CCSD(T), which lacks that Ti case, is off by 6%, 16%, elevenfold, eightfold and 21%. Four more cases have no calculated rate. Nearly all the rates are of silanes and germanes, and none is of Mo, W, Ru, Rh or Ir, nor of an exchange between centres, a silylation, an addition to an oxo or a transfer of O.", "In 47 random cases with a rate, most of them small, a separate search from other random starts gave one over ten times higher in 1 (2%), by 300,000 times, and over ten times lower in 2.", "DFT refines only the potential's lowest saddle for a stage, unless that fails. "], "molecules": {"CrO2Cl2": {"spin": "singlet", "reacting_bonds": ["Cr–Cl 2.11 Å, order 1.05"], "charges_e": ["Cr +0.70"], "dipole_D": 0.34, "symmetry_number": 2}, "CH3CH(CH3)OH": {"spin": "singlet", "reacting_bonds": ["H–O 0.96 Å, order 0.98"], "dipole_D": 1.7, "symmetry_number": 1}, "CrO2(CH3CH(CH3)O)Cl": {"spin": "singlet", "reacting_bonds": ["Cr–O 1.71 Å, order 1.05"], "charges_e": ["Cr +0.73"], "dipole_D": 3.92, "symmetry_number": 1}, "HCl": {"spin": "singlet", "reacting_bonds": ["H–Cl 1.28 Å, order 0.99"], "dipole_D": 1.26, "symmetry_number": 1}}, "reaction_enthalpy_at_298_K_kJ_mol": {"ωB97M-V": -13.6, "PW6B95-D3(BJ)": -12.2, "PBE0-D3(BJ)": -11.6, "r²SCAN-D4": -18.8, "CCSD(T)": -19.3, "range": "7.7 kJ/mol, 51% of their mean size", "signs": "agree"}, "of_which_zero_point_kJ_mol": -9.8, "reaction_entropy_at_298_K_J_mol_K": -31.3, "ωB97M-V_reaction_free_energy_at_1_bar_kJ_mol": {"100 °C": -1.4, "200 °C": 2.4, "300 °C": 6.1, "400 °C": 9.9}, "paths": [{"whole_spin": "singlet", "tries": 144, "path": "The lowest found. A lower one may exist.", "stages": [{"imaginary_mode_cm-1": "779i", "enthalpy_over_the_free_reactants_at_298_K_kJ_mol": {"ωB97M-V": 48.2, "PW6B95-D3(BJ)": 50.4, "PBE0-D3(BJ)": 41.8, "r²SCAN-D4": 30.8, "CCSD(T)": 40.8, "range": "19.6 kJ/mol, 46% of their mean size", "signs": "agree"}, "of_which_zero_point_kJ_mol": -9.1, "entropy_at_298_K_J_mol_K": -179.1, "parting": ["Cr–Cl 2.78 Å, order 0.44", "H–O 1.18 Å, order 0.43"], "forming": ["Cr–O 1.87 Å, order 0.66", "H–Cl 1.55 Å, order 0.52"], "charge_on_the_first_reactants_atoms_e": -0.14, "structure_Å": "Cr 0.00 0.00 0.00; Cl -0.57 0.98 1.80; Cl 1.86 2.06 -0.21; O -1.26 -0.83 -0.30; O 1.14 -0.98 0.25; C -0.45 1.59 -3.86; H -1.29 1.85 -4.53; H 0.19 2.48 -3.75; H 0.13 0.79 -4.33; C -0.99 1.15 -2.51; H -1.60 0.24 -2.62; C -1.78 2.22 -1.78; H -2.16 1.86 -0.82; H -2.65 2.53 -2.39; H -1.15 3.11 -1.60; O 0.15 0.74 -1.71; H 0.96 1.53 -1.36"}]}], "rates": {"°C": [100, 200, 300, 400], "log10_rate_constant_cm3_per_molecule_and_s": {"ωB97M-V": [-22.5, -21.0, -20.0, -19.3], "PW6B95-D3(BJ)": [-22.8, -21.3, -20.2, -19.5], "PBE0-D3(BJ)": [-21.6, -20.3, -19.5, -18.8], "r²SCAN-D4": [-20.0, -19.1, -18.5, -18.0], "CCSD(T)": [-21.4, -20.2, -19.4, -18.8], "range": [2.8, 2.2, 1.7, 1.5]}, "ωB97M-V_log10_chance_per_collision": [-13.0, -11.6, -10.7, -10.0], "ωB97M-V_limited_at_300_°C_by": "a saddle", "ωB97M-V_tunnelling_factor_at_the_highest_saddle": [1.5, 1.3, 1.2, 1.1]}, "run_times": ["search over shapes, conformers and spins, with the learned potential OrbMol-v2, 4 runs (2 to 15 atoms): 10 to 74 s each on 4 vCPUs (AMD EPYC).", "ωB97X-D3(BJ) relaxations and vibrations, and single points in four functionals, in PySCF, 4 runs (5 to 15 atoms): 191 to 1,883 s each on 8 vCPUs (AMD EPYC, Intel Xeon).", "ωB97X-D3(BJ) relaxations and vibrations, and single points in four functionals, in PySCF, 2 runs (2 to 12 atoms): 8 to 201 s each on 4 vCPUs (AMD EPYC).", "search for a reaction's path, with the learned potential OrbMol-v2, 2 runs (17 atoms): 486 to 513 s each on 16 vCPUs (AMD EPYC).", "ωB97X-D3(BJ) saddle search and vibrations, and single points in four functionals, in PySCF (17 atoms): 2,308 s on 8 vCPUs (AMD EPYC).", "CCSD(T) in a triple-zeta basis, and MP2 in that and a quadruple-zeta one, in PySCF, 2 runs (15 to 17 atoms): 5,152 to 6,664 s each on 32 vCPUs (AMD EPYC).", "CCSD(T) in a triple-zeta basis, and MP2 in that and a quadruple-zeta one, in PySCF, 2 runs (5 to 12 atoms): 253 to 278 s each on 8 vCPUs (AMD EPYC, Intel Xeon).", "CCSD(T) in a triple-zeta basis, and MP2 in that and a quadruple-zeta one, in PySCF (2 atoms): 4 s on 4 vCPUs (AMD EPYC)."]}